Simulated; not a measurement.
{"formula": "Ba3AcIr2O9", "space_group": "P6_3/mmc", "property": "Bader charges", "method": {"name": "r²SCAN, with Bader's analysis of the density", "program": "our DFT code", "known_error": "In our tests on over 100 crystals, our DFT code's and VASP's mean charges of an element differed by 0.01 e in the median, and by about 0.3 e at most, in perchlorates, where our DFT code's match a calculation with all the electrons."}, "notes": ["Sites are numbered by element in the order of the structure's list, and are given only where an element's atoms differ by 0.05 e or more.", "A Bader charge is not an oxidation state: in a salt it's usually smaller, and in an alloy it also counts how the atoms share the space.", "Our own script averages the atoms' charges, and gives any maximum of the density on a bond between two like atoms of a non-metal or metalloid to those atoms.", "Electrons between the atoms, as in an electride, count as an atom's unless the density has a maximum there.", "The values leave out spin–orbit coupling.", "The remaining notes are on the crystal's structure and ground state.", "Without a U, r²SCAN can turn an insulating oxide or halide with moments into a metal.", "r²SCAN can give a metal moments that are too large, or that the real one lacks, and can choose the wrong order."], "caution": "The crystal's structure or ground state is in some doubt; see the notes after the results.", "structure": {"cell": {"a": 5.951, "c": 15.624}, "sites": [["Ba", "2b", 0, 0, 0.25], ["Ba", "4f", "1/3", "2/3", 0.1164], ["Ac", "2a", 0, 0, 0], ["Ir", "4f", "1/3", "2/3", 0.6706], ["O", "6h", 0.5071, 0.0142, 0.25], ["O", "12k", 0.1784, 0.3568, 0.6003]], "relaxed_in": "r²SCAN", "starting_structure": "a guess, made by putting other elements into another crystal's structure, and relaxing or resizing it with learned potentials"}, "values": {"mean_charges_e": {"Ba": 1.61, "Ac": 2.22, "Ir": 1.81, "O": -1.19}, "charges_of_unlike_sites_e": {"O1": -1.13, "O2": -1.21}, "mean_basin_volumes_Å3": {"Ba": 24.0, "Ac": 20.9, "Ir": 11.2, "O": 13.8}}, "ground_state": {"method": "r²SCAN", "program": "our DFT code", "energy_above_hull_meV_per_atom": 0, "magnetic_order": "ferromagnetic", "kind_of_order_is_decided_in_this_method": false}, "notes_on_the_results": {"notes": ["The remaining notes are on the crystal's structure and ground state.", "The magnetic order is undecided, since the lowest states are too close to rank with confidence.", "The Ir ions lie on a symmetry axis and, by a rough count from the net moment, may have their d level partly filled. Uniform strains that split it led to no clearly lower state, but no run started from a Jahn–Teller distortion that alternates from ion to ion. So r²SCAN could have missed a gap that needs such a distortion, or an order of the orbitals or charges.", "Spin–orbit coupling takes the ground state's density of states at the Fermi level from 0.34 to 0.45 per eV per atom."]}, "run_times": {"this_property": ["Our DFT code, r²SCAN single point with Bader charges (30 atoms, 324 k-points, spin-polarised): 1.8 min on 16 vCPUs (Intel Xeon)."]}}